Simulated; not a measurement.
{"formula": "Mg3Rh2Si", "space_group": "Fd-3m", "property": "orbital make-up of the electronic states", "method": {"name": "r²SCAN, with Löwdin's projections of the states", "program": "our DFT code", "known_error": "In our tests on 61 crystals, our DFT code and VASP agreed within 0.05 eV on a centre and 1 point on a share nine times in ten, but another choice of orbitals often changes a share by 10 to 60% of itself, and typically moves a centre by 0.1 eV, or by 0.3 for an early metal's d and 0.7 for a metal's p."}, "notes": ["Our DFT code projects the states on free atoms' orbitals, made orthogonal by Löwdin's method, and our own script averages over energy, so counts and shares are approximate.", "A shell's centre is the mean energy of the middle 80% of its filled states, over all its element's atoms, and its marks are the means around their 10% and 90% points. Its count includes its share of the bonds, so a formally empty shell has one too.", "Energies are from the Fermi level, and states are counted down to −12 eV, or −17 for Si 3p. A shell may have gaps between its marks, so its centre is a mean and needn't be a level. Weight in a distant band can pull a mark far out, and the centre too.", "Densities of states are of both spins, and are converged to about 5%, except beside narrow peaks and in dips. Those at the Fermi level are averaged over about 0.1 eV, so beside a steep edge they take in its tail."], "caution": "Some of these results are doubtful; see the notes after them.", "structure": {"origin_choice": 2, "cell": {"a": 11.556}, "sites": [["Mg", "48f", 0.4276, 0.125, 0.125], ["Rh", "32e", 0.2106, 0.2106, 0.2106], ["Si", "16c", 0, 0, 0]], "relaxed_in": "r²SCAN", "starting_structure": "a guess, made by putting other elements into another crystal's structure, and relaxing or resizing it with learned potentials"}, "values": {"filled_shells": {"Rh 4d": {"electrons_per_atom": 8.7, "centre_eV": -2.77, "lower_mark_eV": -4.9, "upper_mark_eV": -1.2}, "Si 3p": {"electrons_per_atom": 3.1, "centre_eV": -4.35, "lower_mark_eV": -6.1, "upper_mark_eV": -1.1}}, "states_at_the_fermi_level_per_eV_per_atom": 0.48, "mean_states_per_eV_per_atom_in_ranges_from_the_fermi_level": {"−1.5 to 0 eV": 0.51, "−0.3 to 0 eV": 0.42, "0 to 0.3 eV": 0.47, "0 to 1.5 eV": 0.32}, "shares_at_the_fermi_level_percent": {"Rh 4d": 42, "Si 3p": 18, "the rest": 40}, "states_at_the_fermi_level_per_eV_per_atom_of_its_element": {"Rh 4d": 0.61, "Si 3p": 0.51}}, "ground_state": {"method": "r²SCAN", "program": "our DFT code", "energy_above_hull_meV_per_atom": 0, "magnetic_order": "none"}, "notes_on_the_results": {"notes": ["Within 1.5 eV of the Fermi level the density of states, per eV and atom and averaged over about 0.1 eV, is highest (1.29) at −1.45 eV. It stays above half of that from −2.73 to −1.23 eV, which reaches beyond those 1.5 eV. Within 1.5 eV of the Fermi level it is lowest (0.059) at the upper end of that range.", "The rest of the states lies in shells that aren't named, such as most elements' outer s, or in no orbital, as between the atoms. At the Fermi level it is so large that the named shells are a poor description. Most metals' empty p shells aren't projected on, so their neighbours' counts and shares take in part of that weight."]}, "run_times": {"this_property": ["Our DFT code, r²SCAN single point with density of states (24 atoms, 6×6×6 k-mesh, 10×10×10 k-mesh for the density of states): 21 s on 16 vCPUs (AMD EPYC)."]}}